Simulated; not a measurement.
{"reaction": "SiHFI2 + HF → SiF2I2 + H2", "what": "Protolysis in the gas: the F of HF takes the place of H on Si, and that leaves with its H.", "about": "One reaction of two uncharged molecules in the gas. The first is a precursor for atomic layer or chemical vapour deposition, a fragment of one or the product of its earlier exchanges, and the other a co-reactant, etchant, by-product or radical that it may meet. Such reactions run where doses overlap, and are only analogues of those on a surface. The reaction was listed by rule, so the same pair may react faster in another way, and its molecules may never have been made. Each is taken as a monomer, though some, such as BH3 and many of Al's, dimerise. Formulas show which atoms are joined, and no multiple bonds.", "method": {"program": "PySCF 2.15.1, in Gaussian basis sets with density fitting. Elements beyond Kr have scalar-relativistic core potentials, and lighter ones no relativity.", "search": "The learned potential OrbMol-v2 searched each molecule's shapes, conformers and spins. It sought the path from random guesses with the bonds half made, and by drawing the free molecules together, and followed each saddle down on both sides. Isomers of one complex are taken to interconvert freely.", "structures": "The lowest few forms of each molecule and the lowest path's saddles were relaxed in ωB97X-D3(BJ), in def2-TZVP with def2-SVP on C and H. So were that path's intermediates, and the reactants' complex and the deepest one where the potential binds them by over 34 kJ/mol, in one whole spin. That functional also gave the harmonic vibrations (by finite differences), the dipoles, the Mayer bond orders and the Hirshfeld charges, whose free atoms are spherical, spin-restricted Hartree–Fock ones.", "energies": "Single points on those structures in def2-TZVPD, with no counterpoise correction. ωB97M-V is the main method, and each molecule has the spin that is lowest in it. Open shells are unrestricted, and so is a singlet saddle, pair's complex or molecule with a partly filled d shell, where ωB97X-D3(BJ) finds that lower. Those states were tested for stability only in that functional, from which the others start. The d⁰ molecules of Cr, Ru and Os were tested too, unless a doubt says otherwise, but are taken as open shells only where all four functionals prefer that by 8 kJ/mol or more, since exact exchange favours it. Other singlet molecules are restricted and untested. r²SCAN has no exact exchange, and usually puts barriers too low. Spin–orbit coupling is left out, but for the levels of free O, OH and halogen atoms, which are from separate first-order PBE0 runs in our DFT code.", "CCSD(T)": "On restricted Hartree–Fock orbitals with a frozen core, in def2-TZVPP, plus MP2's change on going to def2-QZVPP. It isn't extrapolated to a complete basis. Transition metals' outer s and p shells, and the d shells of Ga to Br and In to I, are correlated in these valence bases with no counterpoise correction, which overbinds their saddles and complexes (by up to 26 kJ/mol, or 39%, in a few tests in MP2).", "thermal_terms": "Ideal gases at 1 bar, of rigid rotors with unscaled harmonic vibrations, each in one conformer. The entropy of modes under about 100 cm⁻¹ is damped by Grimme's formula. All the methods share these terms.", "rates": "Transition-state theory from the free reactants over each saddle, with Eckart's tunnelling. That is in series with their meeting, as hard spheres 5 Å across, and with the products' parting, by detailed balance with such a meeting (or for a single product, with its falling apart at kT/h). They're forward rates, in the limit of high pressure, with any complex in a steady state. An error of 10 kJ/mol changes one eightfold at 300 °C. The shared entropies' error can be tenfold too, and isn't in the spread."}, "known_errors": ["Against measurements on small molecules, ωB97M-V missed three of our five marks. Its reaction enthalpies are off by 7 kJ/mol on average (8%) in 27 cases with no transition metal, which passed, and by 20 (24%) in 14 with one, which missed. Its 16 rates of abstraction are off threefold on average, which passed. Its 12 other rates are off twentyfold, and their changes between like cases by 106%, which missed. The worst are its only two of transition metals: Ti(NMe2)4 with NH3 is ten million times too slow, for no known reason, and Fe(CO)4 with H2, which changes spin, 20,000 times too fast. Its 20 activation energies are off by 7 kJ/mol (42%), which missed. In that order CCSD(T), which lacks that Ti case, is off by 6%, 16%, elevenfold, eightfold and 21%. Four more cases have no calculated rate. Nearly all the rates are of silanes and germanes, and none is of Mo, W, Ru, Rh or Ir, nor of an exchange between centres, a silylation, an addition to an oxo or a transfer of O.", "In 47 random cases with a rate, most of them small, a separate search from other random starts gave one over ten times higher in 1 (2%), by 300,000 times, and over ten times lower in 2.", "DFT refines only the potential's lowest saddle for a stage, unless that fails. "], "molecules": {"SiHFI2": {"spin": "singlet", "reacting_bonds": ["Si–H 1.47 Å, order 0.94"], "charges_e": ["Si +0.33"], "dipole_D": 0.94, "symmetry_number": 1}, "HF": {"spin": "singlet", "reacting_bonds": ["H–F 0.93 Å, order 0.97"], "dipole_D": 1.9, "symmetry_number": 1}, "SiF2I2": {"spin": "singlet", "reacting_bonds": ["Si–F 1.58 Å, order 1.19"], "charges_e": ["Si +0.39"], "dipole_D": 1.18, "symmetry_number": 2}, "H2": {"spin": "singlet", "reacting_bonds": ["H–H 0.76 Å, order 1.00"], "dipole_D": 0.0, "symmetry_number": 2}}, "reaction_enthalpy_at_298_K_kJ_mol": {"ωB97M-V": -130.3, "PW6B95-D3(BJ)": -128.5, "PBE0-D3(BJ)": -119.5, "r²SCAN-D4": -137.3, "CCSD(T)": -128.3, "range": "17.8 kJ/mol, 14% of their mean size", "signs": "agree"}, "of_which_zero_point_kJ_mol": -12.7, "reaction_entropy_at_298_K_J_mol_K": -30.7, "ωB97M-V_reaction_free_energy_at_1_bar_kJ_mol": {"100 °C": -118.9, "200 °C": -116.1, "300 °C": -113.5, "400 °C": -111.0}, "paths": [{"whole_spin": "singlet", "tries": 192, "path": "The lowest found. A lower one may exist.", "stages": [{"saddle_between": "the reactants' complex and the products' complex, by descents in DFT", "imaginary_mode_cm-1": "1102i", "enthalpy_over_the_free_reactants_at_298_K_kJ_mol": {"ωB97M-V": 126.7, "PW6B95-D3(BJ)": 127.8, "PBE0-D3(BJ)": 124.4, "r²SCAN-D4": 112.0, "CCSD(T)": 143.1, "range": "31.1 kJ/mol, 25% of their mean size", "signs": "agree"}, "of_which_zero_point_kJ_mol": -1.7, "entropy_at_298_K_J_mol_K": -145.6, "parting": ["Si–H 1.67 Å, order 0.53", "H–F 1.19 Å, order 0.37"], "forming": ["Si–F 1.92 Å, order 0.59", "H–H 0.99 Å, order 0.41"], "other_bonds_between_the_two": ["Si–H 1.78 Å, order 0.21"], "charge_on_the_first_reactants_atoms_e": 0.03, "structure_Å": "F 0.00 0.00 0.00; Si -1.29 -0.56 0.78; H -2.14 0.47 -0.22; I -1.18 -2.89 0.21; I -0.81 0.14 3.02; F -3.17 -0.69 1.16; H -2.88 0.07 0.30"}]}], "rates": {"°C": [100, 200, 300, 400], "log10_rate_constant_cm3_per_molecule_and_s": {"ωB97M-V": [-31.4, -27.6, -25.1, -23.3], "PW6B95-D3(BJ)": [-31.5, -27.7, -25.2, -23.4], "PBE0-D3(BJ)": [-31.1, -27.4, -24.9, -23.2], "r²SCAN-D4": [-29.3, -26.0, -23.8, -22.2], "CCSD(T)": [-33.7, -29.4, -26.6, -24.6], "range": [4.4, 3.4, 2.8, 2.4]}, "ωB97M-V_log10_chance_per_collision": [-22.1, -18.4, -15.9, -14.2], "ωB97M-V_limited_at_300_°C_by": "a saddle", "ωB97M-V_tunnelling_factor_at_the_highest_saddle": [2.4, 1.7, 1.4, 1.3]}, "run_times": ["search over shapes, conformers and spins, with the learned potential OrbMol-v2, 4 runs (2 to 5 atoms): 10 to 12 s each on 4 vCPUs (AMD EPYC, Intel Xeon).", "ωB97X-D3(BJ) relaxations and vibrations, and single points in four functionals, in PySCF, 2 runs (5 atoms): 108 to 261 s each on 8 vCPUs (AMD EPYC).", "ωB97X-D3(BJ) relaxations and vibrations, and single points in four functionals, in PySCF, 2 runs (2 atoms): 8 to 10 s each on 4 vCPUs (AMD EPYC).", "search for a reaction's path, with the learned potential OrbMol-v2, 2 runs (7 atoms): 94 to 293 s each on 16 vCPUs (AMD EPYC, Intel Xeon).", "ωB97X-D3(BJ) saddle search and vibrations, and single points in four functionals, in PySCF (7 atoms): 972 s on 8 vCPUs (Intel Xeon).", "CCSD(T) in a triple-zeta basis, and MP2 in that and a quadruple-zeta one, in PySCF (7 atoms): 321 s on 16 vCPUs (AMD EPYC).", "CCSD(T) in a triple-zeta basis, and MP2 in that and a quadruple-zeta one, in PySCF, 2 runs (5 atoms): 250 to 301 s each on 8 vCPUs (AMD EPYC, Intel Xeon).", "CCSD(T) in a triple-zeta basis, and MP2 in that and a quadruple-zeta one, in PySCF, 2 runs (2 atoms): 4 s each on 4 vCPUs (AMD EPYC)."]}